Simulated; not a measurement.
{"series": "Adsorption of RuO4 on hydroxylated HfO₂", "what_changes": "its form and face", "about": "These values are gathered from the members' own records, and the series may have further members that aren't given here. A pair of members is compared in the methods that have both. The methods disagree on it if two put it in opposite orders, each by more than any stated margin, and it's otherwise too close to tell if one is within that margin. Signs are counted likewise. A percentage is null where the mean size is within the margin. Agreement between methods doesn't show that they're right.", "quantities": [{"quantity": "adsorption energy, in eV", "methods_and_checks": ["Plane-wave PAW DFT, with one adsorbate in a periodic slab's cell. A learned potential proposed the poses, r²SCAN+rVV10 relaxed the best, and the other functionals took its lowest structure, which they relaxed again on metals and left as it was elsewhere, so another form may be lower in them. Each value is for the lowest structure found in which the adsorbate stays whole, counted from the clean slab and the free adsorbate, and is negative for binding. A member that reacted in every start, or in effect in its lowest structure, is missing. Reactions weren't searched for and no barrier was calculated, so a member with no remark on a lower product may be only metastable too. Members can also differ in their cell, as each one's coverage shows, and unlike surfaces in their slab's thickness and in how fully they're ended."], "members": [{"member": "hydroxylated monoclinic HfO₂(-111), with 2.3 terminal OH and 2.3 bridging OH per nm²", "note": "0.8 per nm²; O bonded to the surface's Hf at 2.14 Å; its class is unchecked against measurements", "r²SCAN+rVV10": -1.52, "rev-vdW-DF2": -1.07, "RPBE-D3": -0.57, "HSE06-D3": -1.19, "ωB97M-V": -1.13}, {"member": "hydroxylated monoclinic HfO₂(001), with 7.6 bridging OH per nm²", "note": "0.9 per nm²; O bonded to the surface's Hf at 2.38 Å, hydrogen-bonded; its class is unchecked against measurements", "r²SCAN+rVV10": -0.76, "rev-vdW-DF2": -0.51, "RPBE-D3": -0.41, "HSE06-D3": -0.69, "ωB97M-V": -0.62}, {"member": "amorphous HfO₂ with 6.7 OH per nm²", "note": "0.8 per nm²; O bonded to the surface's Hf at 2.46 Å, reaching below the outermost atoms; its class is unchecked against measurements; its own record has a doubt", "r²SCAN+rVV10": -0.91, "rev-vdW-DF2": -0.65, "RPBE-D3": -0.67, "HSE06-D3": -0.76}], "agreement": {"margin": 0.05, "all methods": {"on_each_member's_sign": {"agree": 3, "disagree": 0}, "on_each_pair's_order": {"agree": 2, "disagree": 1}}, "rev-vdW-DF2 against r²SCAN+rVV10": {"on_each_member's_sign": {"agree": 3, "disagree": 0}, "on_each_pair's_order": {"agree": 3, "disagree": 0}, "mean_difference": 0.32, "mean_absolute_difference_as_percent_of_the_mean_size": 30.1, "mean_absolute_difference_in_changes_between_members_as_percent_of_their_mean_size": 26.3}, "RPBE-D3 against r²SCAN+rVV10": {"on_each_member's_sign": {"agree": 3, "disagree": 0}, "on_each_pair's_order": {"agree": 2, "disagree": 1}, "mean_difference": 0.513, "mean_absolute_difference_as_percent_of_the_mean_size": 48.3, "mean_absolute_difference_in_changes_between_members_as_percent_of_their_mean_size": 93.4}, "HSE06-D3 against r²SCAN+rVV10": {"on_each_member's_sign": {"agree": 3, "disagree": 0}, "on_each_pair's_order": {"agree": 3, "disagree": 0}, "mean_difference": 0.183, "mean_absolute_difference_as_percent_of_the_mean_size": 17.2, "mean_absolute_difference_in_changes_between_members_as_percent_of_their_mean_size": 34.2}, "ωB97M-V against r²SCAN+rVV10": {"on_each_member's_sign": {"agree": 2, "disagree": 0}, "on_each_pair's_order": {"agree": 1, "disagree": 0}, "mean_difference": 0.265, "mean_absolute_difference_as_percent_of_the_mean_size": 23.2, "mean_absolute_difference_in_changes_between_members_as_percent_of_their_mean_size": 32.9}}}]}